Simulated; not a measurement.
{"formula": "Ba20Al5Ru7O44", "space_group": "Pm", "property": "magnetic ground state among collinear orders", "method": {"name": "r²SCAN", "program": "dft", "known_error": "On oxides and halides that come out as metals without a U in our tests, it told rightly whether a magnet has a net moment or is an antiferromagnet in 25 of 44, and gave moments to 32 of 38 that have no magnetic order. Its competing phases and elements may have used any of our builds. Put on one zero, their energies agreed within 0.13 meV per atom in nine of ten, but about one magnetic run in fifty ended in another state."}, "notes": ["The moments are spins alone, and a site's is that within a sphere whose radius is about 0.4 of its atom's shortest bond. That holds only a third to three quarters of a 4d or 5d ion's spin.", "A label such as Ru1 counts that element's sites, in the structure's order.", "Without a U, r²SCAN can turn an insulating oxide or halide with moments into a metal.", "r²SCAN can give a metal moments that are too large, or that the real one lacks, and can choose the wrong order."], "caution": "Some of these results are doubtful; see the notes after them.", "values": {"magnetic_order": "ferrimagnetic", "kind_of_order_is_decided_in_this_method": false, "net_moment_μB_per_formula_unit": 2.58, "magnetisation_T": 0.025, "site_moments_μB": {"Ru1": -1.06, "Ru2": 1.5, "Ru3": 1.38, "Ru4": 1.23, "Ru5": -1.38, "Ru6": -1.36, "Ru7": 1.05, "O6": -0.25, "O7": 0.07, "O8": 0.21, "O9": 0.18, "O11": 0.27, "O13": -0.2, "O14": -0.2, "O16": 0.25, "O21": -0.22, "O23": 0.07, "O24": 0.04, "O26": -0.23, "O27": 0.18, "O29": -0.04, "O31": 0.07, "O32": 0.22}, "spin_polarisation_at_fermi_level_percent": -30, "list_of_orders": [{"order": "the ground state's order (spins opposed in all of the Ru5–Ru7 pairs at 2.70 Å, all of the Ru4–Ru6 pairs at 2.71 Å, none of the Ru1–Ru1 pairs at 5.77 Å, all of the Ru1–Ru7 pairs at 5.88 Å and all of the Ru6–Ru7 pairs at 6.85 Å)", "energy_meV_per_magnetic_atom": -33}, {"order": "spins opposed in all of the Ru5–Ru7 pairs at 2.70 Å, all of the Ru4–Ru6 pairs at 2.71 Å, none of the Ru1–Ru1 pairs at 5.77 Å, all of the Ru1–Ru7 pairs at 5.88 Å and none of the Ru6–Ru7 pairs at 6.85 Å", "energy_meV_per_magnetic_atom": -33}, {"order": "spins opposed in all of the Ru5–Ru7 pairs at 2.70 Å, all of the Ru4–Ru6 pairs at 2.71 Å, none of the Ru1–Ru1 pairs at 5.77 Å, none of the Ru1–Ru7 pairs at 5.88 Å and none of the Ru6–Ru7 pairs at 6.85 Å", "energy_meV_per_magnetic_atom": -32}, {"order": "parallel spins", "energy_meV_per_magnetic_atom": 0}]}, "structure": {"cell": {"a": 11.095, "b": 5.768, "c": 18.744, "beta": 90}, "sites": [["Ba", "1a", 0, 0, 0], ["Ba", "1a", 0.0681, 0, 0.7347], ["Ba", "1a", 0.1563, 0, 0.2023], ["Ba", "1a", 0.2321, 0, 0.5384], ["Ba", "1a", 0.3593, 0, 0.0354], ["Ba", "1a", 0.4504, 0, 0.7014], ["Ba", "1a", 0.5214, 0, 0.244], ["Ba", "1a", 0.5998, 0, 0.5031], ["Ba", "1a", 0.6779, 0, 0.9188], ["Ba", "1a", 0.9248, 0, 0.432], ["Ba", "1b", 0.0125, 0.5, 0.6055], ["Ba", "1b", 0.0978, 0.5, 0.3504], ["Ba", "1b", 0.1752, 0.5, 0.9242], ["Ba", "1b", 0.4239, 0.5, 0.4267], ["Ba", "1b", 0.5032, 0.5, 0.847], ["Ba", "1b", 0.5796, 0.5, 0.1067], ["Ba", "1b", 0.6614, 0.5, 0.6485], ["Ba", "1b", 0.7429, 0.5, 0.3158], ["Ba", "1b", 0.8564, 0.5, 0.81], ["Ba", "1b", 0.9427, 0.5, 0.1477], ["Al", "1a", 0.2894, 0, 0.3642], ["Al", "1a", 0.3095, 0, 0.8626], ["Al", "1a", 0.8466, 0, 0.6048], ["Al", "1b", 0.7882, 0.5, 0.4894], ["Al", "1b", 0.8104, 0.5, 0.9855], ["Ru", "1a", 0.7524, 0, 0.1097], ["Ru", "1a", 0.7565, 0, 0.739], ["Ru", "1a", 0.8438, 0, 0.2436], ["Ru", "1b", 0.2523, 0.5, 0.7404], ["Ru", "1b", 0.2567, 0.5, 0.1067], ["Ru", "1b", 0.3432, 0.5, 0.606], ["Ru", "1b", 0.347, 0.5, 0.2403], ["O", "1a", 0.0071, 0, 0.5817], ["O", "1a", 0.1472, 0, 0.4035], ["O", "1a", 0.194, 0, 0.925], ["O", "1a", 0.4092, 0, 0.4233], ["O", "1a", 0.4519, 0, 0.9023], ["O", "1a", 0.5901, 0, 0.0828], ["O", "1a", 0.6755, 0, 0.6436], ["O", "1a", 0.7415, 0, 0.3254], ["O", "1a", 0.8603, 0, 0.8228], ["O", "1a", 0.9259, 0, 0.145], ["O", "1b", 0.0908, 0.5, 0.7685], ["O", "1b", 0.1739, 0.5, 0.2044], ["O", "1b", 0.2387, 0.5, 0.5249], ["O", "1b", 0.3597, 0.5, 0.0248], ["O", "1b", 0.425, 0.5, 0.7039], ["O", "1b", 0.5091, 0.5, 0.2684], ["O", "1b", 0.6473, 0.5, 0.447], ["O", "1b", 0.6923, 0.5, 0.9251], ["O", "1b", 0.9063, 0.5, 0.4275], ["O", "1b", 0.9531, 0.5, 0.9465], ["O", "2c", 0.1546, 0.263, 0.0743], ["O", "2c", 0.2314, 0.2735, 0.6617], ["O", "2c", 0.2969, 0.2521, 0.8101], ["O", "2c", 0.3015, 0.25, 0.3106], ["O", "2c", 0.3693, 0.27, 0.1603], ["O", "2c", 0.4433, 0.263, 0.5733], ["O", "2c", 0.6521, 0.2361, 0.7748], ["O", "2c", 0.7309, 0.2298, 0.1899], ["O", "2c", 0.7971, 0.25, 0.0389], ["O", "2c", 0.8022, 0.247, 0.542], ["O", "2c", 0.8647, 0.2248, 0.6869], ["O", "2c", 0.9462, 0.238, 0.2748]], "relaxed_in": "r²SCAN", "starting_structure": "a guess, made by putting other elements into another crystal's structure, and relaxing or resizing it with learned potentials"}, "ground_state": {"method": "r²SCAN", "program": "dft", "energy_above_hull_meV_per_atom": 0}, "notes_on_the_results": {"notes": ["By their coarse meshes of k-points, the list's energies can be several meV off.", "The polarisation is averaged over about 0.1 eV, and is negative since it favours the minority spin.", "The magnetic order is undecided, since the lowest states are too close to rank with confidence. One of them has opposed spins and no net moment, and the values are for another. Spins are opposed in all of the Ru5–Ru7 pairs at 2.70 Å and in all of the Ru1–Ru3 pairs at 2.71 Å.", "This is the lowest state found from 63 collinear starts. The list's distances and energies, per Ru, are from rougher runs with fewer k-points, on one structure close to the final one. With the two compared states relaxed and with the full k-points, this state lies 18.6 meV per Ru below the state that parallel spins led to. The list leaves out further states, from −31 up.", "The ground state's Fermi level lies about 0.3 eV above a gap of about 0.4 eV, with 2 electrons between them for every 76 atoms. The majority spin has a gap of 0.42 eV, with the Fermi level within 0.05 eV of its lower edge.", "The ground state leaves out spin–orbit coupling, which is strong on Ru, and can change or remove the moments, and with them the order and any gap."]}}